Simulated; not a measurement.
{"series": "Ordered monolayers: R–SO₃H → RSO₃* + ½ H₂; bare NiAl(110); 4.33 molecules per nm²", "what_changes": "the tail", "about": "These values are gathered from the members' own records, and the series may have further members that aren't given here. A pair of members is compared in the methods that have both. The methods disagree on it if two put it in opposite orders, each by more than any stated margin, and it's otherwise too close to tell if one is within that margin. Signs are counted likewise. A percentage is null where the mean size is within the margin. Agreement between methods doesn't show that they're right.", "quantities": [{"quantity": "the energy of the equation, per molecule, in eV", "methods_and_checks": ["Plane-wave PAW DFT in VASP 6.6.1, at 0 K with no vibrations. rev-vdW-DF2 relaxed the structures, and r²SCAN+rVV10, optB88-vdW and BEEF-vdW are single points on those. These calculations missed our marks against measured monolayers, as their changes of work function are off by 69 to 87%, mostly too negative, and their energies are unchecked. A second, harder search of 55 random layers found a packing over 0.1 eV lower for 3 of them, by up to 0.3 eV (16%). It moved their changes of work function, which depend strongly on the packing, by about 0.14 eV (12%) on average, and by up to 1.6 eV."], "members": [{"member": "R = butyl", "rev-vdW-DF2": -2.08, "r²SCAN+rVV10": -2.1, "optB88-vdW": -2.4, "BEEF-vdW": -1.87}, {"member": "R = phenyl", "rev-vdW-DF2": -1.79, "r²SCAN+rVV10": -1.89, "optB88-vdW": -2.08, "BEEF-vdW": -1.45}, {"member": "R = octyl", "rev-vdW-DF2": -2.42, "r²SCAN+rVV10": -2.44, "optB88-vdW": -2.88, "BEEF-vdW": -2.18}, {"member": "R = dodecyl", "rev-vdW-DF2": -2.76, "r²SCAN+rVV10": -2.78, "optB88-vdW": -3.35, "BEEF-vdW": -2.41}, {"member": "R = octadecyl", "rev-vdW-DF2": -3.28, "r²SCAN+rVV10": -3.28, "optB88-vdW": -4.08, "BEEF-vdW": -2.92}], "agreement": {"margin": 0.1, "all methods": {"on_each_member's_sign": {"agree": 5, "disagree": 0}, "on_each_pair's_order": {"agree": 10, "disagree": 0}}, "r²SCAN+rVV10 against rev-vdW-DF2": {"on_each_member's_sign": {"agree": 5, "disagree": 0}, "on_each_pair's_order": {"agree": 10, "disagree": 0}, "mean_difference": -0.032, "mean_absolute_difference_as_percent_of_the_mean_size": 1.3, "mean_absolute_difference_in_changes_between_members_as_percent_of_their_mean_size": 5.5}, "optB88-vdW against rev-vdW-DF2": {"on_each_member's_sign": {"agree": 5, "disagree": 0}, "on_each_pair's_order": {"agree": 10, "disagree": 0}, "mean_difference": -0.492, "mean_absolute_difference_as_percent_of_the_mean_size": 20.0, "mean_absolute_difference_in_changes_between_members_as_percent_of_their_mean_size": 35.2}, "BEEF-vdW against rev-vdW-DF2": {"on_each_member's_sign": {"agree": 5, "disagree": 0}, "on_each_pair's_order": {"agree": 10, "disagree": 0}, "mean_difference": 0.3, "mean_absolute_difference_as_percent_of_the_mean_size": 12.2, "mean_absolute_difference_in_changes_between_members_as_percent_of_their_mean_size": 11.2}}}, {"quantity": "the change of work function, in eV", "methods_and_checks": ["Plane-wave PAW DFT in VASP 6.6.1, at 0 K with no vibrations. rev-vdW-DF2 relaxed the structures, and r²SCAN+rVV10, optB88-vdW and BEEF-vdW are single points on those. These calculations missed our marks against measured monolayers, as their changes of work function are off by 69 to 87%, mostly too negative, and their energies are unchecked. A second, harder search of 55 random layers found a packing over 0.1 eV lower for 3 of them, by up to 0.3 eV (16%). It moved their changes of work function, which depend strongly on the packing, by about 0.14 eV (12%) on average, and by up to 1.6 eV."], "members": [{"member": "R = butyl", "rev-vdW-DF2": -1.4, "r²SCAN+rVV10": -1.48, "optB88-vdW": -1.37, "BEEF-vdW": -1.31}, {"member": "R = phenyl", "rev-vdW-DF2": -2.69, "r²SCAN+rVV10": -2.87, "optB88-vdW": -2.67, "BEEF-vdW": -2.59}, {"member": "R = octyl", "rev-vdW-DF2": -1.43, "r²SCAN+rVV10": -1.52, "optB88-vdW": -1.4, "BEEF-vdW": -1.35}, {"member": "R = dodecyl", "rev-vdW-DF2": -1.4, "r²SCAN+rVV10": -1.5, "optB88-vdW": -1.39, "BEEF-vdW": -1.33}, {"member": "R = octadecyl", "rev-vdW-DF2": -1.41, "r²SCAN+rVV10": -1.49, "optB88-vdW": -1.4, "BEEF-vdW": -1.32}], "agreement": {"margin": 0.3, "all methods": {"on_each_member's_sign": {"agree": 5, "disagree": 0}, "on_each_pair's_order": {"agree": 4, "disagree": 0, "too_close_to_tell": 6}}, "r²SCAN+rVV10 against rev-vdW-DF2": {"on_each_member's_sign": {"agree": 5, "disagree": 0}, "on_each_pair's_order": {"agree": 4, "disagree": 0, "too_close_to_tell": 6}, "mean_difference": -0.106, "mean_absolute_difference_as_percent_of_the_mean_size": 6.4, "mean_absolute_difference_in_changes_between_members_as_percent_of_their_mean_size": 8.4}, "optB88-vdW against rev-vdW-DF2": {"on_each_member's_sign": {"agree": 5, "disagree": 0}, "on_each_pair's_order": {"agree": 4, "disagree": 0, "too_close_to_tell": 6}, "mean_difference": 0.02, "mean_absolute_difference_as_percent_of_the_mean_size": 1.2, "mean_absolute_difference_in_changes_between_members_as_percent_of_their_mean_size": 2.3}, "BEEF-vdW against rev-vdW-DF2": {"on_each_member's_sign": {"agree": 5, "disagree": 0}, "on_each_pair's_order": {"agree": 4, "disagree": 0, "too_close_to_tell": 6}, "mean_difference": 0.086, "mean_absolute_difference_as_percent_of_the_mean_size": 5.2, "mean_absolute_difference_in_changes_between_members_as_percent_of_their_mean_size": 2.7}}}]}